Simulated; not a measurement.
{"material": "Fm-3m AgCl(100) on Pa-3 PtP₂(100)", "family": "junctions of semiconductors and insulators", "design": {"substrate": "PtP2", "film": "AgCl", "fit": 1}, "method": "One abrupt interface between two stoichiometric slabs in vacuum, at 0 K, with the film strained to the substrate. Indices are on the axes of each space group's standard setting. Each crystal was relaxed beforehand in r²SCAN+rVV10 in VASP. The learned potential PET-MAD ranked its faces and endings, and with D3 chose the arrangement, and but for magnetic metals and some other magnets set the film's thinning and inner displacements and each slab's far face, which DFT holds as they are. r²SCAN+rVV10 in our DFT code (PAW, 480 eV, dipole correction) relaxed up to 6 Å on each side of the interface, and the same atoms of each slab alone, for up to three pairs of endings. The values are those of the pair with the highest work of separation less the cost of its two cuts, which is the potential's less what the bare slabs gain in DFT. Band edges are those of the unstrained bulk crystals in HSE06, plus any spin–orbit shift from r²SCAN in VASP, lined up by the atoms' potentials in each slab's middle, and followed to the interface along any field there.", "check_against_measurements": {"summary": "The valence offsets were compared with published measurements on 103 pairs, whatever face was measured, and the conduction offsets on 40, many of them derived from measured gaps. They were 0.91 and 0.93 eV off (root mean square). Half of the valence offsets were within 0.38 eV, but 19 missed by over 1 eV, and the worst by 3.9 eV. Sorted afterwards, those with a face that is said to be made neutral by a partly filled plane, or with a warning of a field, did no better than predicting no change, and those with a gap of over 6 eV were about 1.2 eV off. The work and the dipole are unchecked. About a fifth of the library was added after this comparison: most of its magnets, ordered alloys and semimetals, every crystal of over 24 atoms, and those with Pr, Nd or a noble gas.", "properties": {"valence offset": {"bar": "missed, with a mean error in a change of 0.92 eV, against a bar of 0.35 and 1.76 for predicting no change", "least_change_taken_as_resolved": "0.95 eV"}, "conduction offset": {"bar": "missed, with a mean error in a change of 0.70 eV, against a bar of 0.35 and 1.42 for predicting no change", "least_change_taken_as_resolved": "0.95 eV"}}}, "known_limit": "Our DFT code often warns that a k-mesh, which is shifted off Γ, lacks the crystal's symmetry. For 107 bulk crystals with that warning, the HSE06 gaps were within 0.1 eV of VASP's. Its effect on the slabs is untested.", "warnings": ["Nothing tests how far the two crystals would react in time, or whether this interface could be grown. Other faces, endings or oxygen contents can give very different values."], "caution": "Some of these results are doubtful; see the notes after them.", "substrate": {"formula": "PtP2", "space_group": "Pa-3", "lattice_lengths_A": [5.713, 5.713, 5.713], "face": "(100)", "cells_in_the_ending": 1, "outer_planes_before_relaxing": "P₂, Pt₂ at 0.6 Å, P₂ at 1.3 Å, P₂ at 2.9 Å", "on_the_relaxed_bare_face": "each element's outermost atom lies at a depth of 0.0 Å for P and 0.7 Å for Pt", "hse06_gap_eV": 1.76, "r2scan_rvv10_gap_without_spin_orbit_coupling_eV": 1.41, "spin_orbit_coupling_included": true, "bare_ionisation_energy_eV": 6.15, "bare_electron_affinity_eV": 4.39}, "film": {"formula": "AgCl", "space_group": "Fm-3m", "lattice_lengths_A": [5.502, 5.502, 5.502], "face": "(100)", "cells_in_the_ending": 1, "outer_planes_before_relaxing": "AgCl, AgCl at 2.8 Å", "on_the_relaxed_bare_face": "each element's outermost atom lies at a depth of 0.0 Å for Cl and 0.4 Å for Ag", "note": "The lattice lengths are the unstrained crystal's, and the bare levels the strained film's.", "hse06_gap_eV": 2.36, "r2scan_rvv10_gap_without_spin_orbit_coupling_eV": 1.42, "spin_orbit_coupling_included": true, "bare_ionisation_energy_eV": 6.45, "bare_electron_affinity_eV": 4.09}, "fit": "2 cells of AgCl(100) on 1 of PtP₂(100), with [010] along [010], in 32.6 Å² and 80 atoms; the film is strained by +3.8% and +3.8% in the plane and −3.4% along its normal", "values": {"valence_offset_eV": -0.84, "conduction_offset_eV": -0.24, "work_of_separation_J_per_m2": 1.26, "shortest_distance_across_A": 2.39, "interface_dipole_eV": -0.54, "alignment": "staggered (type II), with the lower conduction edge in AgCl and the higher valence edge in PtP₂"}, "standard_errors": {}, "definitions": {"valence_offset_eV": "The film's valence edge less the substrate's.", "conduction_offset_eV": "The film's conduction edge less the substrate's.", "work_of_separation_J_per_m2": "The energy to part the interface into two relaxed slabs, with the film still strained.", "shortest_distance_across_A": "The shortest distance between an atom of the substrate and one of the film.", "interface_dipole_eV": "How far joining raises the film's levels against the substrate's, from where a common vacuum level puts them."}, "search": ["the learned potential PET-MAD, with D3's dispersion, relaxed 32 placings, and has a work of separation of 1.30 J/m² for this one", "PtP₂ ends, before relaxing and in one cell of its face, in P₂, Pt₂ at 0.6 Å, P₂ at 1.3 Å, P₂ at 2.9 Å", "AgCl ends, before relaxing and in one cell of its face, in AgCl, AgCl at 2.8 Å"], "other_endings": [], "bonding": "shortest distance across 2.39 Å (Ag–P, the film's atom first); contacts within 1.17 times their covalent radii and 0.7 Å of both atoms' shortest: Ag–P 6.1 per nm² at 2.39 Å", "structure": {"cell_A": [[5.713, 0.0, 0.0], [0.0, 5.713, 0.0], [0.0, 0.0, 56.0]], "symbols": "P P Pt Pt P P P P Pt Pt P P P P Pt Pt P P P P Pt Pt P P P P Pt Pt P P P P Pt Pt P P P P Pt Pt P P P P Pt Pt P P Ag Cl Ag Cl Ag Cl Ag Cl Ag Cl Ag Cl Ag Cl Ag Cl Ag Cl Ag Cl Ag Cl Ag Cl Ag Cl Ag Cl Ag Cl Ag Cl", "substrate_atoms": 48, "positions_from_the_learned_potential_A": [[3.55, 3.59, 6.98], [5.02, 0.73, 6.98], [5.67, 2.86, 7.66], [2.9, 0.0, 7.66], [2.22, 2.24, 8.08], [0.63, 5.1, 8.08], [3.49, 5.07, 9.81], [5.08, 2.22, 9.8], [0.0, 5.71, 10.42], [2.85, 2.85, 10.41], [2.22, 0.64, 11.02], [0.64, 3.49, 11.02], [3.48, 3.48, 12.63], [5.08, 0.63, 12.63], [0.0, 2.86, 13.26], [2.86, 0.0, 13.26], [2.23, 2.23, 13.88], [0.63, 5.08, 13.88], [3.48, 5.08, 15.48], [5.08, 2.23, 15.48], [0.0, 0.0, 16.11], [2.86, 2.86, 16.11], [2.23, 0.63, 16.74], [0.63, 3.48, 16.74], [3.48, 3.48, 18.34], [5.08, 0.63, 18.34], [0.0, 2.86, 18.97], [2.86, 0.0, 18.97], [2.23, 2.23, 19.6], [0.63, 5.08, 19.6], [3.48, 5.08, 21.2], [5.08, 2.23, 21.2], [0.0, 0.0, 21.82], [2.86, 2.86, 21.82], [2.23, 0.63, 22.45], [0.63, 3.48, 22.45], [3.49, 3.49, 24.05], [5.08, 0.63, 24.05], [5.71, 2.85, 24.67], [2.86, 5.7, 24.67], [2.23, 2.22, 25.28], [0.63, 5.07, 25.28], [3.49, 5.06, 26.94], [5.08, 2.21, 26.94], [0.03, 5.68, 27.43], [2.83, 2.83, 27.42], [2.19, 0.66, 28.07], [0.66, 3.51, 28.07], [2.85, 3.23, 48.84], [2.84, 0.38, 49.02], [2.84, 0.36, 46.33], [2.84, 3.22, 46.21], [2.82, 3.2, 43.59], [2.82, 0.35, 43.59], [2.82, 0.35, 40.93], [2.82, 3.2, 40.93], [2.82, 3.2, 38.27], [2.82, 0.35, 38.27], [2.82, 0.35, 35.61], [2.82, 3.2, 35.61], [2.9, 3.2, 32.93], [2.78, 0.36, 32.98], [2.66, 0.34, 30.39], [3.14, 3.29, 30.33], [5.71, 0.38, 48.84], [5.7, 3.24, 49.02], [5.69, 3.22, 46.33], [5.69, 0.36, 46.21], [5.67, 0.35, 43.59], [5.67, 3.2, 43.59], [5.67, 3.2, 40.93], [5.67, 0.35, 40.93], [5.67, 0.35, 38.27], [5.67, 3.2, 38.27], [5.67, 3.2, 35.61], [5.67, 0.35, 35.61], [5.64, 0.33, 32.92], [0.06, 3.21, 32.98], [0.18, 3.18, 30.39], [5.41, 0.42, 30.3]], "relaxed_positions_A": [[3.55, 3.59, 6.98], [5.02, 0.73, 6.98], [5.67, 2.86, 7.66], [2.9, 0.0, 7.66], [2.22, 2.24, 8.08], [0.63, 5.1, 8.08], [3.49, 5.07, 9.81], [5.08, 2.22, 9.8], [0.0, 5.71, 10.42], [2.85, 2.85, 10.41], [2.22, 0.64, 11.02], [0.64, 3.49, 11.02], [3.48, 3.48, 12.63], [5.08, 0.63, 12.63], [0.0, 2.86, 13.26], [2.86, 0.0, 13.26], [2.23, 2.23, 13.88], [0.63, 5.08, 13.88], [3.48, 5.08, 15.48], [5.08, 2.23, 15.48], [0.0, 0.0, 16.11], [2.86, 2.86, 16.11], [2.23, 0.63, 16.74], [0.63, 3.48, 16.74], [3.48, 3.48, 18.34], [5.08, 0.63, 18.34], [0.0, 2.86, 18.97], [2.86, 0.0, 18.97], [2.23, 2.23, 19.6], [0.63, 5.08, 19.6], [3.48, 5.08, 21.2], [5.08, 2.23, 21.2], [0.0, 0.0, 21.82], [2.86, 2.86, 21.82], [2.23, 0.63, 22.45], [0.63, 3.48, 22.45], [3.49, 3.49, 24.06], [5.08, 0.64, 24.06], [5.71, 2.86, 24.69], [2.86, 5.72, 24.69], [2.23, 2.23, 25.31], [0.62, 5.08, 25.31], [3.48, 5.1, 26.94], [5.09, 2.24, 26.94], [0.03, 5.71, 27.44], [2.83, 2.85, 27.44], [2.2, 0.68, 28.1], [0.66, 3.54, 28.1], [2.88, 3.22, 48.8], [2.87, 0.37, 48.99], [2.86, 0.35, 46.29], [2.86, 3.21, 46.17], [2.84, 3.19, 43.55], [2.84, 0.34, 43.55], [2.84, 0.34, 40.89], [2.84, 3.19, 40.89], [2.84, 3.19, 38.24], [2.84, 0.34, 38.24], [2.84, 0.34, 35.58], [2.84, 3.19, 35.58], [2.89, 3.17, 32.86], [2.78, 0.34, 32.97], [2.62, 0.24, 30.41], [3.22, 3.28, 30.24], [5.73, 0.37, 48.8], [5.72, 3.22, 48.99], [5.72, 3.21, 46.29], [5.72, 0.35, 46.17], [5.7, 0.34, 43.55], [5.7, 3.19, 43.55], [5.7, 3.19, 40.89], [5.7, 0.34, 40.89], [5.7, 0.34, 38.24], [5.7, 3.19, 38.24], [5.7, 3.19, 35.58], [5.7, 0.34, 35.58], [5.66, 0.31, 32.85], [0.05, 3.19, 32.97], [0.22, 3.1, 30.41], [5.34, 0.42, 30.23]], "largest_force_eV_per_A": 0.026}, "notes_on_the_results": {"warnings": ["Alone, the slab of PtP₂ has states deep in its gap, as a face that isn't fully reconstructed does. Its bare levels, the dipole and the work may therefore be far from a real surface's, and so may the line-up where the crystals hardly bond."]}, "run_times": ["structure search with the learned potential PET-MAD and D3 (80 atoms): 171 s on 16 vCPUs (AMD EPYC).", "r²SCAN+rVV10 potentials and edges of a bulk crystal in our DFT code, 2 runs (2 to 12 atoms): 4 to 7 s each on 16 vCPUs (AMD EPYC, Intel Xeon).", "HSE06 band edges of a bulk crystal in our DFT code, 2 runs (2 to 12 atoms): 7 to 9 s each on 16 vCPUs (AMD EPYC, Intel Xeon).", "r²SCAN+rVV10 relaxation of a slab in our DFT code, 3 runs (32 to 80 atoms): 39 to 166 s each on 16 vCPUs (AMD EPYC, Intel Xeon).", "r²SCAN+rVV10 single point of a slab in our DFT code, 3 runs (32 to 80 atoms): 13 to 61 s each on 16 vCPUs (AMD EPYC)."]}